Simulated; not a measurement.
{"formula": "YBi3Mo2O12", "space_group": "C2/c", "property": "orbital make-up of the electronic states", "method": {"name": "r²SCAN, with Löwdin's projections of the states", "program": "our DFT code", "known_error": "In our tests on 61 crystals, our DFT code and VASP agreed within 0.05 eV on a centre and 1 point on a share nine times in ten, but another choice of orbitals often changes a share by 10 to 60% of itself, and typically moves a centre by 0.1 eV, or by 0.3 for an early metal's d and 0.7 for a metal's p."}, "notes": ["Our DFT code projects the states on free atoms' orbitals, made orthogonal by Löwdin's method, and our own script averages over energy, so counts and shares are approximate.", "A shell's centre is the mean energy of the middle 80% of its filled states, over all its element's atoms, and its marks are the means around their 10% and 90% points. Its count includes its share of the bonds, so a formally empty shell has one too.", "What a shell has below the lowest energy that is counted, as in the 2s bands of N, O and F, is left out, so its count can be short.", "Energies are from the valence-band top, and states are counted down to −12 eV, or −17 for Bi 6s. A shell may have gaps between its marks, so its centre is a mean and needn't be a level. Weight in a distant band can pull a mark far out, and the centre too.", "The shares of the highest filled and the lowest empty state are means over any states that are degenerate with them. Those within 0.3 eV can differ, since a flatter band nearby can outweigh that state.", "The rest of the states lies in shells that aren't named, such as most elements' outer s, or in no orbital, as between the atoms. Most metals' empty p shells aren't projected on, so their neighbours' counts and shares take in part of that weight.", "The d shell of Y is wide enough to take in part of the neighbours' states, so its weight in the filled states can be too high.", "These states are calculated without spin–orbit coupling, which would split Bi 6p.", "The remaining notes are on the crystal's structure and ground state.", "With spin–orbit coupling a gap in r²SCAN is usually too narrow, so it needn't be nearer the real one than the gap without."], "caution": "The crystal's structure or ground state is in some doubt; see the notes after the results.", "structure": {"cell": {"a": 17.039, "b": 11.564, "c": 5.514, "beta": 106.67}, "sites": [["Y", "4e", 0, 0.1066, 0.25], ["Bi", "4e", 0, 0.6549, 0.25], ["Bi", "8f", 0.1589, 0.115, 0.934], ["Mo", "8f", 0.1654, 0.3701, 0.4148], ["O", "8f", 0.0569, 0.2126, 0.0098], ["O", "8f", 0.0883, 0.0193, 0.5908], ["O", "8f", 0.0937, 0.4583, 0.205], ["O", "8f", 0.1083, 0.2798, 0.5783], ["O", "8f", 0.2183, 0.2891, 0.241], ["O", "8f", 0.2419, 0.4528, 0.6323]], "relaxed_in": "r²SCAN", "starting_structure": "a guess, made by putting other elements into another crystal's structure, and relaxing or resizing it with learned potentials"}, "values": {"filled_shells": {"Y 4d": {"electrons_per_atom": 1.1, "centre_eV": -2.59, "lower_mark_eV": -4.9, "upper_mark_eV": -0.9}, "Bi 6s": {"electrons_per_atom": 1.8, "centre_eV": -7.63, "lower_mark_eV": -9.6, "upper_mark_eV": -0.6}, "Bi 6p": {"electrons_per_atom": 1.2, "centre_eV": -3.48, "lower_mark_eV": -5.1, "upper_mark_eV": -1.2}, "Mo 4d": {"electrons_per_atom": 3.4, "centre_eV": -4.25, "lower_mark_eV": -5.1, "upper_mark_eV": -2.7}, "O 2p": {"electrons_per_atom": 4.9, "centre_eV": -2.44, "lower_mark_eV": -4.8, "upper_mark_eV": -0.7}}, "shares_within_0.3_eV_of_the_valence_band_top_percent": {"O 2p": 75, "Bi 6s": 15, "Bi 6p": 5, "Mo 4d": 1, "Y 4d": 1, "the rest": 2}, "shares_within_0.3_eV_of_the_conduction_band_bottom_percent": {"Mo 4d": 49, "O 2p": 25, "Bi 6p": 19, "Y 4d": 1, "the rest": 6}, "shares_of_the_highest_filled_state_percent": {"O 2p": 74, "Bi 6s": 18, "Bi 6p": 5, "Mo 4d": 1, "the rest": 2}, "shares_of_the_lowest_empty_state_percent": {"Mo 4d": 48, "Bi 6p": 22, "O 2p": 22, "Y 4d": 1, "the rest": 7}}, "ground_state": {"method": "r²SCAN", "program": "our DFT code", "energy_above_hull_meV_per_atom": 0, "magnetic_order": "none"}, "notes_on_the_results": {"notes": ["The remaining notes are on the crystal's structure and ground state.", "The ground state's band edges weren't searched for again with spin–orbit coupling, so its gap with that may be too wide.", "Without spin–orbit coupling, a wide gap in r²SCAN of an oxide of Bi is typically within about 10% of the measured edge of absorption."]}, "run_times": {"this_property": ["Our DFT code, r²SCAN single point with density of states (36 atoms, 45 k-points, 396-point k-mesh for the density of states): 82 s on 16 vCPUs (AMD EPYC)."]}}